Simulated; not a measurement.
{"series": "Paramagnetic pairs with Sn on a site of In in crystalline InGaZnO₄, with Ga and Zn ordered in rows, at the charge -1", "what_changes": "its partner (a small v is a vacancy)", "about": "These values are gathered from the members' own records, and the series may have further members that aren't given here. A pair of members is compared in the methods that have both. The methods disagree on it if two put it in opposite orders, each by more than any stated margin, and it's otherwise too close to tell if one is within that margin. Signs are counted likewise. A percentage is null where the mean size is within the margin. Agreement between methods doesn't show that they're right.", "quantities": [{"quantity": "the principal hyperfine coupling of ⁶⁹Ga, for the shell and along the axis where it's largest in HSE06, in MHz", "methods_and_checks": ["These are calculated by DFT in VASP, in HSE06, a dielectric-dependent PBE0, r²SCAN and PBEsol, all at HSE06's static structure, with no spin–orbit coupling. Even in the hybrids, a small isotropic part can be off by tens of per cent or more for that reason, as each record's tests on radicals show. Each cell has one k-point. For the same spin density a coupling goes as 1/S. Against measured couplings, HSE06's median error in size was 7% for nuclei other than transition-metal guests' own, which passed our check, and 39% for those, which missed it: d³ and d⁵ ions were too small, and the d⁷ and d⁸ ions of Co, Ni and Cu too large."], "members": [{"member": "v_Ga, S = 1/2", "note": "on site 2 of In's 2 kinds (6 O at a mean 2.19 Å in the crystal)", "HSE06": -54.8, "DD-PBE0": -54.5, "r²SCAN": -50.7}, {"member": "v_In, S = 1/2", "note": "on site 1 of In's 2 kinds (6 O at a mean 2.19 Å in the crystal) and site 2 of In's 2 kinds (6 O at a mean 2.19 Å in the crystal)", "HSE06": -3.34, "DD-PBE0": -3.28, "r²SCAN": -8.01, "PBEsol": -9.75}], "agreement": {"margin": 1.0, "all methods": {"on_each_member's_sign": {"agree": 2, "disagree": 0}, "on_each_pair's_order": {"agree": 1, "disagree": 0}}, "DD-PBE0 against HSE06": {"on_each_member's_sign": {"agree": 2, "disagree": 0}, "on_each_pair's_order": {"agree": 1, "disagree": 0}, "mean_difference": 0.18, "mean_absolute_difference_as_percent_of_the_mean_size": 0.6, "mean_absolute_difference_in_changes_between_members_as_percent_of_their_mean_size": 0.5}, "r²SCAN against HSE06": {"on_each_member's_sign": {"agree": 2, "disagree": 0}, "on_each_pair's_order": {"agree": 1, "disagree": 0}, "mean_difference": -0.285, "mean_absolute_difference_as_percent_of_the_mean_size": 15.1, "mean_absolute_difference_in_changes_between_members_as_percent_of_their_mean_size": 17.0}}}, {"quantity": "the principal hyperfine coupling of ¹¹⁵In, for the shell and along the axis where it's largest in HSE06, in MHz", "methods_and_checks": ["These are calculated by DFT in VASP, in HSE06, a dielectric-dependent PBE0, r²SCAN and PBEsol, all at HSE06's static structure, with no spin–orbit coupling. Even in the hybrids, a small isotropic part can be off by tens of per cent or more for that reason, as each record's tests on radicals show. Each cell has one k-point. For the same spin density a coupling goes as 1/S. Against measured couplings, HSE06's median error in size was 7% for nuclei other than transition-metal guests' own, which passed our check, and 39% for those, which missed it: d³ and d⁵ ions were too small, and the d⁷ and d⁸ ions of Co, Ni and Cu too large."], "members": [{"member": "v_Ga, S = 1/2", "note": "on site 2 of In's 2 kinds (6 O at a mean 2.19 Å in the crystal)", "HSE06": -4.25, "DD-PBE0": -4.1, "r²SCAN": -7.21}, {"member": "v_In, S = 1/2", "note": "on site 1 of In's 2 kinds (6 O at a mean 2.19 Å in the crystal) and site 2 of In's 2 kinds (6 O at a mean 2.19 Å in the crystal)", "HSE06": -82.9, "DD-PBE0": -81.2, "r²SCAN": -85.9, "PBEsol": -89.2}], "agreement": {"margin": 1.0, "all methods": {"on_each_member's_sign": {"agree": 2, "disagree": 0}, "on_each_pair's_order": {"agree": 1, "disagree": 0}}, "DD-PBE0 against HSE06": {"on_each_member's_sign": {"agree": 2, "disagree": 0}, "on_each_pair's_order": {"agree": 1, "disagree": 0}, "mean_difference": 0.925, "mean_absolute_difference_as_percent_of_the_mean_size": 2.1, "mean_absolute_difference_in_changes_between_members_as_percent_of_their_mean_size": 2.0}, "r²SCAN against HSE06": {"on_each_member's_sign": {"agree": 2, "disagree": 0}, "on_each_pair's_order": {"agree": 1, "disagree": 0}, "mean_difference": -2.98, "mean_absolute_difference_as_percent_of_the_mean_size": 6.8, "mean_absolute_difference_in_changes_between_members_as_percent_of_their_mean_size": 0.1}}}, {"quantity": "the principal hyperfine coupling of ¹⁷O, for the shell and along the axis where it's largest in HSE06, in MHz", "methods_and_checks": ["These are calculated by DFT in VASP, in HSE06, a dielectric-dependent PBE0, r²SCAN and PBEsol, all at HSE06's static structure, with no spin–orbit coupling. Even in the hybrids, a small isotropic part can be off by tens of per cent or more for that reason, as each record's tests on radicals show. Each cell has one k-point. For the same spin density a coupling goes as 1/S. Against measured couplings, HSE06's median error in size was 7% for nuclei other than transition-metal guests' own, which passed our check, and 39% for those, which missed it: d³ and d⁵ ions were too small, and the d⁷ and d⁸ ions of Co, Ni and Cu too large."], "members": [{"member": "v_Ga, S = 1/2", "note": "on site 2 of In's 2 kinds (6 O at a mean 2.19 Å in the crystal)", "HSE06": -308.0, "DD-PBE0": -308.0, "r²SCAN": -322.0}, {"member": "v_In, S = 1/2", "note": "on site 1 of In's 2 kinds (6 O at a mean 2.19 Å in the crystal) and site 2 of In's 2 kinds (6 O at a mean 2.19 Å in the crystal)", "HSE06": -316.0, "DD-PBE0": -317.0, "r²SCAN": -326.0, "PBEsol": -183.0}], "agreement": {"margin": 1.0, "all methods": {"on_each_member's_sign": {"agree": 2, "disagree": 0}, "on_each_pair's_order": {"agree": 1, "disagree": 0}}, "DD-PBE0 against HSE06": {"on_each_member's_sign": {"agree": 2, "disagree": 0}, "on_each_pair's_order": {"agree": 1, "disagree": 0}, "mean_difference": -0.5, "mean_absolute_difference_as_percent_of_the_mean_size": 0.2, "mean_absolute_difference_in_changes_between_members_as_percent_of_their_mean_size": 12.5}, "r²SCAN against HSE06": {"on_each_member's_sign": {"agree": 2, "disagree": 0}, "on_each_pair's_order": {"agree": 1, "disagree": 0}, "mean_difference": -12.0, "mean_absolute_difference_as_percent_of_the_mean_size": 3.8, "mean_absolute_difference_in_changes_between_members_as_percent_of_their_mean_size": 50.0}}}, {"quantity": "the principal hyperfine coupling of ⁶⁷Zn, for the shell and along the axis where it's largest in HSE06, in MHz", "methods_and_checks": ["These are calculated by DFT in VASP, in HSE06, a dielectric-dependent PBE0, r²SCAN and PBEsol, all at HSE06's static structure, with no spin–orbit coupling. Even in the hybrids, a small isotropic part can be off by tens of per cent or more for that reason, as each record's tests on radicals show. Each cell has one k-point. For the same spin density a coupling goes as 1/S. Against measured couplings, HSE06's median error in size was 7% for nuclei other than transition-metal guests' own, which passed our check, and 39% for those, which missed it: d³ and d⁵ ions were too small, and the d⁷ and d⁸ ions of Co, Ni and Cu too large."], "members": [{"member": "v_Ga, S = 1/2", "note": "on site 2 of In's 2 kinds (6 O at a mean 2.19 Å in the crystal)", "HSE06": -21.5, "DD-PBE0": -21.4, "r²SCAN": -24.7}, {"member": "v_In, S = 1/2", "note": "on site 1 of In's 2 kinds (6 O at a mean 2.19 Å in the crystal) and site 2 of In's 2 kinds (6 O at a mean 2.19 Å in the crystal)", "HSE06": -19.6, "DD-PBE0": -19.5, "r²SCAN": -31.6, "PBEsol": -30.9}], "agreement": {"margin": 1.0, "all methods": {"on_each_member's_sign": {"agree": 2, "disagree": 0}, "on_each_pair's_order": {"agree": 0, "disagree": 1}}, "DD-PBE0 against HSE06": {"on_each_member's_sign": {"agree": 2, "disagree": 0}, "on_each_pair's_order": {"agree": 1, "disagree": 0}, "mean_difference": 0.1, "mean_absolute_difference_as_percent_of_the_mean_size": 0.5, "mean_absolute_difference_in_changes_between_members_as_percent_of_their_mean_size": 0.0}, "r²SCAN against HSE06": {"on_each_member's_sign": {"agree": 2, "disagree": 0}, "on_each_pair's_order": {"agree": 0, "disagree": 1}, "mean_difference": -7.6, "mean_absolute_difference_as_percent_of_the_mean_size": 37.0, "mean_absolute_difference_in_changes_between_members_as_percent_of_their_mean_size": 463.2}}}]}